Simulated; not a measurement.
{"material": "Immm Na₂PtO₂(010) on P4/nmm ThOTe(001)", "family": "junctions of semiconductors and insulators", "design": {"substrate": "ThOTe", "film": "Na2PtO2", "fit": 1}, "method": "One abrupt interface between two stoichiometric slabs in vacuum, at 0 K, with the film strained to the substrate. Indices are on the axes of each space group's standard setting. Each crystal was relaxed beforehand in r²SCAN+rVV10 in VASP. The learned potential PET-MAD ranked its faces and endings, and with D3 chose the arrangement, and but for magnetic metals and some other magnets set the film's thinning and inner displacements and each slab's far face, which DFT holds as they are. r²SCAN+rVV10 in our DFT code (PAW, 480 eV, dipole correction) relaxed up to 6 Å on each side of the interface, and the same atoms of each slab alone, for up to three pairs of endings. The values are those of the pair with the highest work of separation less the cost of its two cuts, which is the potential's less what the bare slabs gain in DFT. Band edges are those of the unstrained bulk crystals in HSE06, plus any spin–orbit shift from r²SCAN in VASP, lined up by the atoms' potentials in each slab's middle, and followed to the interface along any field there.", "check_against_measurements": {"summary": "The valence offsets were compared with published measurements on 103 pairs, whatever face was measured, and the conduction offsets on 40, many of them derived from measured gaps. They were 0.91 and 0.93 eV off (root mean square). Half of the valence offsets were within 0.38 eV, but 19 missed by over 1 eV, and the worst by 3.9 eV. Sorted afterwards, those with a face that is said to be made neutral by a partly filled plane, or with a warning of a field, did no better than predicting no change, and those with a gap of over 6 eV were about 1.2 eV off. The work and the dipole are unchecked. About a fifth of the library was added after this comparison: most of its magnets, ordered alloys and semimetals, every crystal of over 24 atoms, and those with Pr, Nd or a noble gas.", "properties": {"valence offset": {"bar": "missed, with a mean error in a change of 0.92 eV, against a bar of 0.35 and 1.76 for predicting no change", "least_change_taken_as_resolved": "0.95 eV"}, "conduction offset": {"bar": "missed, with a mean error in a change of 0.70 eV, against a bar of 0.35 and 1.42 for predicting no change", "least_change_taken_as_resolved": "0.95 eV"}}}, "known_limit": "Our DFT code often warns that a k-mesh, which is shifted off Γ, lacks the crystal's symmetry. For 107 bulk crystals with that warning, the HSE06 gaps were within 0.1 eV of VASP's. Its effect on the slabs is untested.", "warnings": ["Nothing tests how far the two crystals would react in time, or whether this interface could be grown. Other faces, endings or oxygen contents can give very different values."], "caution": "Some of these results are doubtful; see the notes after them.", "substrate": {"formula": "ThOTe", "space_group": "P4/nmm", "lattice_lengths_A": [4.131, 4.131, 7.666], "face": "(001)", "cells_in_the_ending": 1, "outer_planes_before_relaxing": "Te, Th at 1.5 Å, O₂ at 2.8 Å", "on_the_relaxed_bare_face": "each element's outermost atom lies at a depth of 0.0 Å for Te, 1.6 Å for Th and 2.9 Å for O", "hse06_gap_eV": 0.54, "r2scan_rvv10_gap_without_spin_orbit_coupling_eV": 0.61, "spin_orbit_coupling_included": true, "bare_ionisation_energy_eV": 5.44, "bare_electron_affinity_eV": 4.9}, "film": {"formula": "Na2PtO2", "space_group": "Immm", "lattice_lengths_A": [3.136, 4.539, 9.351], "face": "(010)", "cells_in_the_ending": 1, "outer_planes_before_relaxing": "Na₂PtO₂, Na₂PtO₂ at 2.3 Å", "on_the_relaxed_bare_face": "each element's outermost atom lies at a depth of 0.0 Å for O, 0.0 Å for Na and 0.0 Å for Pt", "note": "The lattice lengths are the unstrained crystal's, and the bare levels the strained film's.", "hse06_gap_eV": 3.19, "r2scan_rvv10_gap_without_spin_orbit_coupling_eV": 1.97, "spin_orbit_coupling_included": true, "bare_ionisation_energy_eV": 4.43, "bare_electron_affinity_eV": 1.24}, "fit": "3 cells of Na₂PtO₂(010) on 5 of ThOTe(001), with [100] along [120], in 85.3 Å² and 210 atoms; the film is strained by −1.2% and −1.8% in the plane and +1.0% along its normal", "values": {"valence_offset_eV": -0.04, "conduction_offset_eV": 2.61, "work_of_separation_J_per_m2": 0.53, "shortest_distance_across_A": 3.06, "interface_dipole_eV": -1.04, "alignment": "between types I and II, as the two valence edges are nearly level"}, "standard_errors": {"valence_offset_eV": 0.2, "conduction_offset_eV": 0.2, "interface_dipole_eV": 0.2}, "definitions": {"valence_offset_eV": "The film's valence edge less the substrate's.", "conduction_offset_eV": "The film's conduction edge less the substrate's.", "work_of_separation_J_per_m2": "The energy to part the interface into two relaxed slabs, with the film still strained.", "shortest_distance_across_A": "The shortest distance between an atom of the substrate and one of the film.", "interface_dipole_eV": "How far joining raises the film's levels against the substrate's, from where a common vacuum level puts them.", "standard_errors": "Rough allowances for tied endings, a field in a slab, charge in r²SCAN's bands or a semimetal's gap on the k-mesh. They aren't statistical, and leave out the method's own error."}, "search": ["the learned potential PET-MAD, with D3's dispersion, relaxed 32 placings, and has a work of separation of 0.72 J/m² for this one", "ThOTe ends, before relaxing and in one cell of its face, in Te, Th at 1.5 Å, O₂ at 2.8 Å", "Na₂PtO₂ ends, before relaxing and in one cell of its face, in Na₂PtO₂, Na₂PtO₂ at 2.3 Å"], "other_endings": [], "bonding": "shortest distance across 3.06 Å (Na–Te, the film's atom first); contacts within 1.17 times their covalent radii and 0.7 Å of both atoms' shortest: Na–Te 11.7 per nm² at 3.06–3.51 Å, Pt–Te 1.2 per nm² at 3.20 Å", "structure": {"cell_A": [[4.131, 8.261, 0.0], [-8.261, 4.131, 0.0], [0.0, 0.0, 53.76]], "symbols": "Te Th O O Th Te Te Th O O Th Te Te Th O O Th Te Te Th O O Th Te Te Th O O Th Te Te Th O O Th Te Te Th O O Th Te Te Th O O Th Te Te Th O O Th Te Te Th O O Th Te Te Th O O Th Te Te Th O O Th Te Te Th O O Th Te Te Th O O Th Te Te Th O O Th Te Na Na Pt O O Na Na Pt O O Na Na Pt O O Na Na Pt O O Na Na Pt O O Na Na Pt O O Na Na Pt O O Na Na Pt O O Na Na Pt O O Na Na Pt O O Na Na Pt O O Na Na Pt O O Na Na Pt O O Na Na Pt O O Na Na Pt O O Na Na Pt O O Na Na Pt O O Na Na Pt O O Na Na Pt O O Na Na Pt O O Na Na Pt O O Na Na Pt O O Na Na Pt O O Na Na Pt O O", "substrate_atoms": 90, "positions_from_the_learned_potential_A": [[-2.07, 4.13, 7.05], [-4.13, 6.2, 8.6], [-4.13, 4.13, 9.84], [-2.07, 6.2, 9.84], [-2.07, 4.13, 11.11], [-4.13, 6.2, 12.58], [-2.07, 4.13, 14.7], [-4.13, 6.2, 16.19], [-4.13, 4.13, 17.47], [-2.07, 6.2, 17.47], [-2.07, 4.13, 18.75], [-4.13, 6.2, 20.24], [-2.07, 4.13, 22.37], [-4.14, 6.19, 23.83], [-4.13, 4.11, 25.1], [-2.03, 6.2, 25.12], [-2.08, 4.13, 26.28], [-4.14, 6.19, 27.84], [-2.07, 8.26, 7.05], [-4.13, 10.33, 8.6], [-4.13, 8.26, 9.84], [-2.07, 10.33, 9.84], [-2.07, 8.26, 11.11], [-4.13, 10.33, 12.58], [-2.07, 8.26, 14.7], [-4.13, 10.33, 16.19], [-4.13, 8.26, 17.47], [-2.07, 10.33, 17.47], [-2.07, 8.26, 18.75], [-4.13, 10.33, 20.24], [-2.07, 8.26, 22.37], [-4.13, 10.33, 23.82], [-4.13, 8.26, 25.08], [-2.04, 10.32, 25.11], [-2.09, 8.26, 26.32], [-4.12, 10.33, 27.84], [-6.2, 4.13, 7.05], [-0.0, 2.06, 8.6], [-4.13, 12.39, 9.84], [-6.2, 6.2, 9.84], [-6.2, 4.13, 11.11], [-0.0, 2.07, 12.58], [-6.2, 4.13, 14.7], [-0.0, 2.07, 16.19], [0.0, 0.0, 17.47], [-6.2, 6.2, 17.47], [-6.2, 4.13, 18.75], [-0.0, 2.07, 20.24], [-6.2, 4.13, 22.37], [0.0, 2.07, 23.8], [0.0, 0.02, 25.09], [-6.22, 6.2, 25.11], [-6.2, 4.13, 26.35], [-0.03, 2.09, 27.9], [2.06, 4.13, 7.05], [-0.0, 6.2, 8.6], [-0.0, 4.13, 9.84], [2.06, 6.2, 9.84], [2.06, 4.13, 11.11], [-0.0, 6.2, 12.58], [2.07, 4.13, 14.7], [-0.0, 6.2, 16.19], [-0.0, 4.13, 17.47], [2.07, 6.2, 17.47], [2.07, 4.13, 18.75], [-0.0, 6.2, 20.24], [2.07, 4.13, 22.37], [-0.0, 6.2, 23.77], [0.0, 4.16, 25.14], [2.02, 6.19, 25.12], [-6.18, 8.27, 26.31], [-0.0, 6.2, 28.17], [2.06, 8.26, 7.05], [-0.0, 10.33, 8.6], [-0.0, 8.26, 9.84], [-2.07, 2.07, 9.84], [2.06, 8.26, 11.11], [-4.13, 2.07, 12.58], [2.07, 8.26, 14.7], [-4.13, 2.07, 16.19], [-0.0, 8.26, 17.47], [-2.07, 2.07, 17.47], [2.07, 8.26, 18.75], [-4.13, 2.07, 20.24], [2.07, 8.26, 22.37], [-0.01, 10.32, 23.8], [-0.0, 8.23, 25.14], [-2.07, 2.06, 25.08], [2.08, 8.26, 26.28], [0.04, 10.3, 27.91], [-4.31, 11.85, 46.68], [-1.18, 10.29, 46.68], [1.39, 9.01, 46.67], [1.87, 7.04, 46.71], [-3.23, 2.71, 46.71], [-0.71, 8.33, 44.42], [-0.65, 1.42, 44.42], [-6.19, 4.19, 44.47], [-1.55, 10.47, 44.44], [-3.94, 11.67, 44.44], [-4.19, 11.79, 42.14], [-1.3, 10.34, 42.15], [1.39, 9.01, 42.14], [-0.87, 1.53, 42.15], [-3.25, 2.71, 42.15], [-0.74, 8.35, 39.85], [-0.62, 1.39, 39.85], [-6.19, 4.19, 39.85], [-1.56, 10.48, 39.85], [-3.93, 11.66, 39.85], [-4.19, 11.79, 37.56], [-1.3, 10.34, 37.56], [1.39, 9.01, 37.56], [-0.87, 1.53, 37.56], [-3.25, 2.71, 37.56], [-0.74, 8.34, 35.25], [-0.62, 1.4, 35.29], [-6.19, 4.18, 35.31], [-1.56, 10.47, 35.31], [-3.94, 11.66, 35.31], [-4.18, 11.76, 33.04], [-1.33, 10.34, 33.04], [1.38, 8.99, 32.96], [1.88, 7.03, 32.94], [-3.24, 2.7, 33.03], [-0.83, 8.4, 30.59], [-0.52, 1.34, 30.78], [-6.19, 4.17, 30.82], [-1.6, 10.48, 30.83], [-3.93, 11.66, 30.83], [-5.68, 9.1, 46.68], [-2.56, 7.53, 46.68], [0.01, 6.25, 46.67], [0.5, 4.29, 46.71], [-0.48, 8.21, 46.71], [-2.09, 5.58, 44.42], [2.11, 6.92, 44.42], [-3.43, 9.69, 44.47], [-2.93, 7.72, 44.44], [-5.31, 8.91, 44.44], [-5.56, 9.04, 42.14], [-2.68, 7.59, 42.15], [0.01, 6.25, 42.14], [1.89, 7.04, 42.15], [-0.49, 8.21, 42.15], [-2.12, 5.6, 39.85], [2.14, 6.9, 39.85], [-3.43, 9.69, 39.85], [-2.93, 7.73, 39.85], [-5.31, 8.9, 39.85], [-5.56, 9.04, 37.56], [-2.68, 7.59, 37.56], [0.01, 6.25, 37.56], [1.89, 7.04, 37.56], [-0.49, 8.21, 37.56], [-2.11, 5.59, 35.26], [2.12, 6.9, 35.26], [-3.44, 9.69, 35.3], [-2.94, 7.72, 35.28], [-5.31, 8.91, 35.28], [-5.55, 9.02, 32.98], [-2.7, 7.6, 32.97], [0.01, 6.24, 32.95], [0.5, 4.27, 32.94], [-0.49, 8.21, 32.94], [-2.21, 5.66, 30.62], [2.22, 6.82, 30.61], [-3.45, 9.69, 30.83], [-2.94, 7.73, 30.72], [-5.31, 8.88, 30.73], [-7.06, 6.35, 46.68], [-3.93, 4.78, 46.68], [-1.37, 3.5, 46.67], [-0.88, 1.53, 46.71], [-1.85, 5.46, 46.71], [-3.47, 2.82, 44.42], [0.73, 4.17, 44.42], [-4.81, 6.94, 44.47], [-4.31, 4.97, 44.44], [-6.69, 6.16, 44.44], [-6.94, 6.29, 42.14], [-4.06, 4.84, 42.15], [-1.37, 3.5, 42.14], [0.51, 4.29, 42.15], [-1.87, 5.46, 42.15], [-3.5, 2.84, 39.85], [0.76, 4.15, 39.85], [-4.81, 6.94, 39.85], [-4.31, 4.98, 39.85], [-6.69, 6.15, 39.85], [-6.94, 6.29, 37.56], [-4.06, 4.84, 37.56], [-1.37, 3.5, 37.56], [0.51, 4.29, 37.56], [-1.87, 5.46, 37.56], [-3.49, 2.84, 35.29], [0.75, 4.16, 35.26], [-4.81, 6.94, 35.3], [-4.31, 4.97, 35.31], [-6.69, 6.15, 35.31], [-6.92, 6.28, 33.04], [-4.07, 4.85, 33.04], [-1.37, 3.49, 32.97], [-0.88, 1.52, 33.03], [-1.87, 5.46, 32.95], [-3.61, 2.88, 30.77], [0.85, 4.07, 30.6], [-4.8, 6.92, 30.83], [-4.32, 4.94, 30.83], [-6.66, 6.13, 30.83]], "relaxed_positions_A": [[-2.07, 4.13, 7.05], [-4.13, 6.2, 8.6], [-4.13, 4.13, 9.84], [-2.07, 6.2, 9.84], [-2.07, 4.13, 11.11], [-4.13, 6.2, 12.58], [-2.07, 4.13, 14.7], [-4.13, 6.2, 16.19], [-4.13, 4.13, 17.47], [-2.07, 6.2, 17.47], [-2.07, 4.13, 18.75], [-4.13, 6.2, 20.24], [-2.07, 4.13, 22.37], [-4.14, 6.19, 23.83], [-4.14, 4.1, 25.1], [-2.01, 6.2, 25.11], [-2.08, 4.13, 26.31], [-4.12, 6.19, 27.84], [-2.07, 8.26, 7.05], [-4.13, 10.33, 8.6], [-4.13, 8.26, 9.84], [-2.07, 10.33, 9.84], [-2.07, 8.26, 11.11], [-4.13, 10.33, 12.58], [-2.07, 8.26, 14.7], [-4.13, 10.33, 16.19], [-4.13, 8.26, 17.47], [-2.07, 10.33, 17.47], [-2.07, 8.26, 18.75], [-4.13, 10.33, 20.24], [-2.07, 8.26, 22.37], [-4.12, 10.33, 23.83], [-4.13, 8.26, 25.07], [-2.04, 10.33, 25.12], [-2.08, 8.26, 26.34], [-4.14, 10.34, 27.84], [-6.2, 4.13, 7.05], [-0.0, 2.06, 8.6], [-4.13, 12.39, 9.84], [-6.2, 6.2, 9.84], [-6.2, 4.13, 11.11], [0.0, 2.07, 12.58], [-6.2, 4.13, 14.7], [0.0, 2.07, 16.19], [0.0, 0.0, 17.47], [-6.2, 6.2, 17.47], [-6.2, 4.13, 18.75], [0.0, 2.07, 20.24], [-6.2, 4.13, 22.37], [0.01, 2.07, 23.8], [0.01, 0.03, 25.1], [-6.22, 6.2, 25.12], [-6.2, 4.13, 26.38], [-0.04, 2.11, 27.94], [2.06, 4.13, 7.05], [-0.0, 6.2, 8.6], [0.0, 4.13, 9.84], [2.06, 6.2, 9.84], [2.06, 4.13, 11.11], [0.0, 6.2, 12.58], [2.07, 4.13, 14.7], [0.0, 6.2, 16.19], [0.0, 4.13, 17.47], [2.07, 6.2, 17.47], [2.07, 4.13, 18.75], [0.0, 6.2, 20.24], [2.07, 4.13, 22.37], [0.0, 6.2, 23.78], [0.0, 4.15, 25.14], [2.02, 6.19, 25.11], [-6.18, 8.26, 26.34], [0.0, 6.2, 28.12], [2.06, 8.26, 7.05], [-0.0, 10.33, 8.6], [0.0, 8.26, 9.84], [-2.07, 2.07, 9.84], [2.06, 8.26, 11.11], [-4.13, 2.07, 12.58], [2.07, 8.26, 14.7], [-4.13, 2.07, 16.19], [0.0, 8.26, 17.47], [-2.07, 2.07, 17.47], [2.07, 8.26, 18.75], [-4.13, 2.07, 20.24], [2.07, 8.26, 22.37], [-0.01, 10.33, 23.8], [-0.0, 8.24, 25.14], [-2.07, 2.07, 25.09], [2.08, 8.26, 26.31], [0.04, 10.29, 27.94], [-4.31, 11.85, 46.77], [-1.18, 10.28, 46.77], [1.38, 9.0, 46.75], [1.87, 7.04, 46.79], [-3.23, 2.7, 46.8], [-0.71, 8.32, 44.5], [-0.65, 1.41, 44.5], [-6.19, 4.18, 44.56], [-1.56, 10.47, 44.52], [-3.94, 11.66, 44.52], [-4.19, 11.79, 42.23], [-1.31, 10.34, 42.23], [1.38, 9.0, 42.23], [-0.87, 1.53, 42.23], [-3.25, 2.7, 42.23], [-0.75, 8.34, 39.94], [-0.62, 1.39, 39.94], [-6.19, 4.18, 39.94], [-1.56, 10.48, 39.94], [-3.94, 11.65, 39.94], [-4.19, 11.79, 37.65], [-1.31, 10.34, 37.65], [1.38, 9.0, 37.65], [-0.87, 1.53, 37.65], [-3.25, 2.7, 37.65], [-0.73, 8.33, 35.33], [-0.63, 1.4, 35.37], [-6.19, 4.18, 35.4], [-1.56, 10.46, 35.39], [-3.94, 11.66, 35.39], [-4.17, 11.75, 33.12], [-1.34, 10.34, 33.12], [1.38, 8.99, 33.03], [1.88, 7.02, 33.01], [-3.25, 2.7, 33.09], [-0.84, 8.4, 30.7], [-0.52, 1.34, 30.87], [-6.19, 4.17, 30.86], [-1.6, 10.48, 30.9], [-3.93, 11.66, 30.89], [-5.68, 9.09, 46.77], [-2.56, 7.53, 46.77], [0.01, 6.24, 46.75], [0.49, 4.28, 46.79], [-0.48, 8.21, 46.8], [-2.09, 5.57, 44.5], [2.1, 6.92, 44.5], [-3.44, 9.69, 44.56], [-2.93, 7.71, 44.52], [-5.31, 8.9, 44.52], [-5.56, 9.03, 42.23], [-2.68, 7.58, 42.23], [0.01, 6.24, 42.23], [1.88, 7.03, 42.23], [-0.49, 8.21, 42.23], [-2.12, 5.59, 39.94], [2.14, 6.89, 39.94], [-3.43, 9.69, 39.94], [-2.94, 7.72, 39.94], [-5.31, 8.9, 39.94], [-5.56, 9.03, 37.65], [-2.68, 7.58, 37.65], [0.01, 6.24, 37.65], [1.88, 7.03, 37.65], [-0.49, 8.21, 37.65], [-2.11, 5.58, 35.33], [2.12, 6.9, 35.33], [-3.44, 9.68, 35.39], [-2.93, 7.71, 35.37], [-5.32, 8.91, 35.37], [-5.54, 9.01, 33.07], [-2.71, 7.6, 33.07], [0.01, 6.24, 33.01], [0.5, 4.27, 33.01], [-0.49, 8.21, 33.01], [-2.22, 5.65, 30.71], [2.22, 6.82, 30.71], [-3.45, 9.69, 30.9], [-2.94, 7.73, 30.82], [-5.31, 8.88, 30.83], [-7.06, 6.34, 46.77], [-3.94, 4.77, 46.77], [-1.37, 3.49, 46.75], [-0.88, 1.53, 46.79], [-1.86, 5.45, 46.8], [-3.47, 2.82, 44.5], [0.73, 4.16, 44.5], [-4.81, 6.93, 44.56], [-4.31, 4.96, 44.52], [-6.69, 6.15, 44.52], [-6.94, 6.28, 42.23], [-4.06, 4.83, 42.23], [-1.37, 3.49, 42.23], [0.51, 4.28, 42.23], [-1.87, 5.45, 42.23], [-3.5, 2.84, 39.94], [0.76, 4.14, 39.94], [-4.81, 6.93, 39.94], [-4.31, 4.97, 39.94], [-6.69, 6.14, 39.94], [-6.94, 6.28, 37.65], [-4.06, 4.83, 37.65], [-1.37, 3.49, 37.65], [0.51, 4.28, 37.65], [-1.87, 5.45, 37.65], [-3.49, 2.83, 35.37], [0.74, 4.16, 35.33], [-4.81, 6.93, 35.39], [-4.31, 4.96, 35.39], [-6.69, 6.15, 35.39], [-6.91, 6.27, 33.12], [-4.08, 4.86, 33.12], [-1.37, 3.49, 33.03], [-0.87, 1.52, 33.1], [-1.87, 5.46, 33.01], [-3.61, 2.88, 30.86], [0.85, 4.08, 30.7], [-4.8, 6.92, 30.9], [-4.32, 4.95, 30.89], [-6.65, 6.13, 30.9]], "largest_force_eV_per_A": 0.017}, "notes_on_the_results": {"warnings": ["The slab of Na₂PtO₂ carries a field, by which its levels are put 0.26 eV higher at the interface than in its middle. The values are less sure for that.", "Alone, the slab of Na₂PtO₂ has states deep in its gap, as a face that isn't fully reconstructed does. Its bare levels, the dipole and the work may therefore be far from a real surface's, and so may the line-up where the crystals hardly bond.", "In r²SCAN's narrower gaps the two crystals' bands overlap, so charge that passes between them may make the offsets too small."]}, "run_times": ["structure search with the learned potential PET-MAD and D3 (210 atoms): 477 s on 16 vCPUs (AMD EPYC).", "r²SCAN+rVV10 potentials and edges of a bulk crystal in our DFT code, 2 runs (5 to 6 atoms): 5 s each on 16 vCPUs (AMD EPYC).", "HSE06 band edges of a bulk crystal in our DFT code, 2 runs (5 to 6 atoms): 7 to 14 s each on 16 vCPUs (AMD EPYC).", "r²SCAN+rVV10 relaxation of a slab in our DFT code, 3 runs (90 to 210 atoms): 168 to 867 s each on 16 vCPUs (AMD EPYC, Intel Xeon).", "r²SCAN+rVV10 single point of a slab in our DFT code, 3 runs (90 to 210 atoms): 40 to 409 s each on 16 vCPUs (AMD EPYC, Intel Xeon)."]}